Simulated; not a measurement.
{"material": "P-6m2 MoC(10-10) on R-3m NaYS₂(10-14)", "family": "metals on semiconductors and insulators", "design": {"substrate": "NaYS2", "film": "MoC", "fit": 1}, "method": "One abrupt interface between two stoichiometric slabs in vacuum, at 0 K, with the film strained to the substrate. Indices are on the axes of each space group's standard setting. Each crystal was relaxed beforehand in r²SCAN+rVV10 in VASP. The learned potential PET-MAD ranked its faces and endings, and with D3 chose the arrangement, and but for magnetic metals and some other magnets set the film's thinning and inner displacements and each slab's far face, which DFT holds as they are. r²SCAN+rVV10 in our DFT code (PAW, 480 eV, dipole correction) relaxed up to 6 Å on each side of the interface, and the same atoms of each slab alone, for up to three pairs of endings. The values are those of the pair with the highest work of separation less the cost of its two cuts, which is the potential's less what the bare slabs gain in DFT. Band edges are those of the unstrained bulk crystals in HSE06, plus any spin–orbit shift from r²SCAN in VASP, lined up by the atoms' potentials in each slab's middle, and followed to the interface along any field there.", "check_against_measurements": {"summary": "The barriers were compared with published measurements on 249 pairs, whatever face was measured and with a pair's two barriers related by its measured gap, and were 0.45 eV off for electrons and 0.53 for holes (root mean square), with the largest misses on wide gaps. Their differences between two substrates under one metal beat predicting none, though for electrons only narrowly without the gaps of over 5 eV, but those between two metals on one substrate didn't: they were 0.44 eV off against 0.38, though 70% of those measured at 0.2 eV or more had the right sign. The works were compared with those of 62 pairs, mostly from liquid drops on ceramics or glass and then raised by 28% (the median by which the solid metals' calculated surface energies exceed their liquids' measured surface tensions), and were 0.76 J/m² too high on average, most of all on nitrides, SiC and diamond, and their differences were worse than predicting none (1.04 against 0.54 J/m²). The dipole is unchecked. Where two metals' barriers were calculated to differ by 0.65 eV or more, the measured difference was typically a third of that, so a ranking of metals is the calculation's, and may not hold in real contacts. The 25 electron barriers that were calculated at 0.6 eV or less, with 1.5 eV or more for holes, were 0.5 eV too low on average. About a fifth of the library was added after this comparison: most of its magnets, ordered alloys and semimetals, every crystal of over 24 atoms, and those with Pr, Nd or a noble gas. Eleven electron barriers with those metals, seven of them Cr's, were then 0.77 eV off, or 0.43 without Cr on BN, which was 2.2 eV too low. Three more were stopped unfinished.", "properties": {"electron barrier": {"bar": "missed, with an error in a change of substrate of 0.63 eV, against a bar of 0.40 and 1.31 for predicting no change", "least_change_taken_as_resolved": "0.65 eV"}, "hole barrier": {"bar": "missed, with an error in a change of substrate of 0.80 eV, against a bar of 0.40 and 1.71 for predicting no change", "least_change_taken_as_resolved": "0.8 eV"}}, "failed": {"a barrier's change between two metals on one substrate": "an error of 0.44 eV, against a bar of 0.40 and 0.38 for predicting no change", "work of separation": "an error in a change of 1.04 J/m², against a bar of 0.45 and 0.54 for predicting no change"}}, "known_limit": "Against measurements of liquid metals on crystals with a gap, this method's works of separation did worse than predicting no change. They are those of ideal, clean faces, and can be many times the measured ones, above all on diamond, SiC and nitrides. Our DFT code often warns that a k-mesh, which is shifted off Γ, lacks the crystal's symmetry. For 107 bulk crystals with that warning, the HSE06 gaps were within 0.1 eV of VASP's. Its effect on the slabs is untested.", "warnings": ["Nothing tests how far the two crystals would react in time, or whether this interface could be grown. Other faces, endings or oxygen contents can give very different values."], "substrate": {"formula": "NaYS2", "space_group": "R-3m", "lattice_lengths_A": [3.959, 3.959, 19.667], "face": "(10-14)", "cells_in_the_ending": 1, "outer_planes_before_relaxing": "NaYS₂, NaYS₂ at 2.9 Å", "on_the_relaxed_bare_face": "each element's outermost atom lies at a depth of 0.0 Å for S, 0.1 Å for Na and 0.3 Å for Y", "hse06_gap_eV": 3.18, "r2scan_rvv10_gap_without_spin_orbit_coupling_eV": 2.63, "spin_orbit_coupling_included": true, "bare_ionisation_energy_eV": 5.78, "bare_electron_affinity_eV": 2.6}, "film": {"formula": "MoC", "space_group": "P-6m2", "lattice_lengths_A": [2.909, 2.909, 2.82], "face": "(10-10)", "cells_in_the_ending": 1, "outer_planes_before_relaxing": "C, Mo at 0.8 Å, C at 2.5 Å", "on_the_relaxed_bare_face": "each element's outermost atom lies at a depth of 0.0 Å for C and 0.6 Å for Mo", "note": "The lattice lengths are the unstrained crystal's, and the bare levels the strained film's.", "bare_work_function_eV": 5.55}, "fit": "4 cells of MoC(10-10) on 1 of NaYS₂(10-14), with [1-213] along [1-210], in 31.6 Å² and 68 atoms; the film is strained by −0.2% and −3.4% in the plane and +1.0% along its normal", "values": {"electron_barrier_eV": 0.97, "hole_barrier_eV": 2.22, "work_of_separation_J_per_m2": 1.14, "shortest_distance_across_A": 1.82, "interface_dipole_eV": 1.99}, "standard_errors": {}, "definitions": {"electron_barrier_eV": "The substrate's conduction edge less the Fermi level.", "hole_barrier_eV": "The Fermi level less the substrate's valence edge.", "work_of_separation_J_per_m2": "The energy to part the interface into two relaxed slabs, with the film still strained.", "shortest_distance_across_A": "The shortest distance between an atom of the substrate and one of the film.", "interface_dipole_eV": "How far joining raises the film's levels against the substrate's, from where a common vacuum level puts them."}, "search": ["the learned potential PET-MAD, with D3's dispersion, relaxed 32 placings, and has a work of separation of 1.27 J/m² for this one", "NaYS₂ ends, before relaxing and in one cell of its face, in NaYS₂, NaYS₂ at 2.9 Å", "MoC ends, before relaxing and in one cell of its face, in C, Mo at 0.8 Å, C at 2.5 Å"], "other_endings": [], "bonding": "shortest distance across 1.82 Å (C–S, the film's atom first); contacts within 1.17 times their covalent radii and 0.7 Å of both atoms' shortest: C–S 3.2 per nm² at 1.82 Å, C–Y 3.2 per nm² at 2.41 Å, C–Na 3.2 per nm² at 2.62 Å", "structure": {"cell_A": [[3.959, 0.0, 0.0], [0.0, 7.992, 0.0], [0.0, 0.0, 44.8]], "symbols": "S Na Y S S Na Y S S Na Y S S Na Y S S Na Y S S Na Y S S Na Y S Mo C Mo C Mo C Mo C Mo C Mo C Mo C Mo C Mo C Mo C Mo C Mo C Mo C Mo C Mo C Mo C Mo C Mo C Mo C Mo C", "substrate_atoms": 28, "positions_from_the_learned_potential_A": [[1.98, 6.35, 7.14], [0.0, 4.25, 7.26], [0.0, 0.13, 7.43], [1.98, 2.05, 7.34], [0.0, 0.29, 10.07], [1.98, 6.17, 10.06], [1.98, 2.21, 10.07], [3.96, 4.09, 10.16], [1.98, 2.25, 12.83], [3.96, 0.15, 12.9], [3.96, 4.14, 12.9], [1.98, 6.04, 12.97], [3.96, 4.21, 15.65], [1.98, 2.11, 15.72], [1.98, 6.11, 15.72], [3.96, 0.01, 15.79], [1.98, 6.17, 18.46], [3.96, 4.07, 18.53], [3.96, 0.07, 18.53], [1.98, 1.97, 18.6], [3.96, 0.1, 21.26], [1.97, 6.0, 21.27], [1.98, 2.04, 21.33], [3.96, 3.94, 21.62], [1.98, 1.8, 23.96], [3.95, 7.82, 24.35], [3.96, 3.55, 24.45], [1.98, 5.58, 24.84], [0.01, 5.59, 37.66], [0.01, 7.59, 36.91], [2.97, 6.59, 35.2], [2.97, 0.6, 34.34], [0.0, 5.59, 32.65], [0.01, 7.59, 31.79], [2.98, 6.59, 30.11], [2.98, 0.58, 29.29], [1.99, 7.61, 27.56], [0.0, 7.6, 26.84], [0.01, 1.6, 37.66], [0.01, 3.59, 36.91], [2.97, 2.6, 35.2], [2.97, 4.59, 34.34], [0.0, 1.6, 32.65], [0.01, 3.59, 31.79], [2.97, 2.6, 30.12], [2.97, 4.6, 29.25], [1.98, 3.58, 27.57], [0.01, 3.58, 26.81], [1.99, 7.59, 37.66], [1.99, 1.59, 36.91], [0.99, 0.6, 35.2], [0.99, 2.59, 34.34], [1.98, 7.59, 32.65], [1.98, 1.6, 31.79], [1.0, 0.6, 30.12], [0.99, 2.6, 29.3], [0.01, 1.59, 27.59], [1.98, 1.6, 27.05], [1.99, 3.6, 37.66], [1.99, 5.59, 36.91], [0.99, 4.6, 35.2], [0.99, 6.59, 34.34], [1.98, 3.6, 32.65], [1.98, 5.59, 31.79], [0.99, 4.6, 30.11], [1.0, 6.58, 29.24], [0.0, 5.6, 27.54], [1.98, 5.59, 26.68]], "relaxed_positions_A": [[1.98, 6.35, 7.14], [0.0, 4.25, 7.26], [0.0, 0.13, 7.43], [1.98, 2.05, 7.34], [0.0, 0.29, 10.07], [1.98, 6.17, 10.06], [1.98, 2.21, 10.07], [3.96, 4.09, 10.16], [1.98, 2.25, 12.83], [3.96, 0.15, 12.9], [3.96, 4.14, 12.9], [1.98, 6.04, 12.97], [3.96, 4.21, 15.65], [1.98, 2.11, 15.72], [1.98, 6.11, 15.72], [3.96, 0.01, 15.79], [1.98, 6.17, 18.46], [3.96, 4.07, 18.53], [3.96, 0.07, 18.53], [1.98, 1.97, 18.6], [3.96, 0.1, 21.26], [1.98, 6.0, 21.29], [1.98, 2.03, 21.34], [3.96, 3.95, 21.63], [1.98, 1.78, 23.96], [3.96, 7.76, 24.32], [3.96, 3.54, 24.45], [1.98, 5.56, 24.94], [0.0, 5.6, 37.71], [0.0, 7.59, 36.96], [2.97, 6.6, 35.25], [2.97, 0.6, 34.39], [0.0, 5.6, 32.7], [0.0, 7.59, 31.84], [2.97, 6.6, 30.16], [2.97, 0.6, 29.32], [1.99, 7.62, 27.62], [-0.0, 7.6, 26.93], [0.0, 1.6, 37.71], [0.0, 3.6, 36.96], [2.97, 2.6, 35.25], [2.97, 4.6, 34.39], [0.0, 1.6, 32.7], [0.0, 3.6, 31.84], [2.97, 2.61, 30.17], [2.97, 4.6, 29.29], [1.98, 3.58, 27.63], [0.0, 3.61, 26.86], [1.98, 7.6, 37.71], [1.98, 1.6, 36.96], [0.99, 0.61, 35.25], [0.99, 2.6, 34.39], [1.98, 7.6, 32.7], [1.98, 1.6, 31.84], [0.99, 0.6, 30.17], [0.99, 2.61, 29.32], [0.0, 1.59, 27.63], [1.98, 1.61, 27.02], [1.98, 3.6, 37.71], [1.98, 5.6, 36.96], [0.99, 4.6, 35.25], [0.99, 6.6, 34.39], [1.98, 3.6, 32.7], [1.98, 5.6, 31.84], [0.99, 4.6, 30.16], [0.99, 6.59, 29.29], [0.0, 5.6, 27.59], [1.98, 5.6, 26.76]], "largest_force_eV_per_A": 0.019}, "run_times": ["structure search with the learned potential PET-MAD and D3 (68 atoms): 118 s on 16 vCPUs (AMD EPYC).", "r²SCAN+rVV10 potentials and edges of a bulk crystal in our DFT code (4 atoms): 6 s on 16 vCPUs (AMD EPYC).", "HSE06 band edges of a bulk crystal in our DFT code (4 atoms): 6 s on 16 vCPUs (AMD EPYC).", "r²SCAN+rVV10 relaxation of a slab in our DFT code, 3 runs (28 to 68 atoms): 14 to 123 s each on 16 vCPUs (AMD EPYC).", "r²SCAN+rVV10 single point of a slab in our DFT code, 3 runs (28 to 68 atoms): 24 to 83 s each on 16 vCPUs (AMD EPYC)."]}